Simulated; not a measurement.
{"what": "One Ar atom of 50 eV hits Si₀.₅Ge₀.₅(100)-(2×1), with one Cl on each dimer atom, along the normal, as an ion from a plasma would", "aimed_at": "a point 0.1 Å from the middle of the widest gap between the top atoms", "series": "Other records change one of the energy, the projectile, the angle, the aim and the surface.", "method": "Born–Oppenheimer dynamics on r²SCAN forces from plane-wave PAW DFT in VASP, at a cutoff of 400 eV, with the PAW files Si_GW, Ge_d, H_GW, Cl_h and Ar_GW, the Γ point, Gaussian smearing of 0.08 eV and no dipole correction. Our script moved the atoms by velocity Verlet, with a varying time step. The slab was relaxed in r²SCAN, to forces of 0.04 eV/Å, and starts at rest, with no thermal or zero-point motion. The Ar arrives as a neutral atom with 50 eV far from the surface, and stands for an ion that has been neutralised on its way in. The atoms at the slab's back are on weak springs, with friction and a mass of at least 16 daltons, so that they take up the shock as a deep solid would. Atoms over 6.3 Å to the side of the first contact have a weaker friction, which takes up what would have spread sideways, unless the projectile has touched them or they're off their sites. Spin-polarised states are tried as atoms come loose. They're also tried every 70 steps while a bond is broken. If a trial's state is lower, and the atom or group that gains the moment is loose, that gets the difference back as motion, having been pulled back by too high a state. Otherwise the difference is lost. Whatever comes clear of the slab is taken out of the cell, and its energy is corrected for the rest of its way by calculating it and the slab apart. The run ends 60 fs after the last atom had 1 eV or was on its way out, or at a limit of time or steps. It goes on for up to 510 fs after the hardest collision while a halogen, or a projectile heavier than He, is driven in and most of the energy is potential, since it may then rebound. If a bond has changed, an atom other than H is over 2 Å from its place, or the slab has gained or lost an atom, it's then relaxed with its back held, which is a sudden quench.", "surface": "The slab was cut from the bulk crystal, with 7 atomic layers and an H-capped back. The lowest 2 layers and their H are held. The alloy is one random arrangement, with each layer half Ge and every dimer Si–Ge, whereas Ge gathers at a real face. For this impact it was repeated sideways, to 2 times the area. The cell is Ge₅₆Si₅₆Cl₁₆H₃₂, over 245 Å², and 11.2 Å thick. Here only 64 atoms count as its back, and the rest are free.", "known_errors": "This is one trajectory, and no yield or mean. The first collision changes smoothly with the aim and the energy, but what leaves and what damage stays can change wholly with a shift of a few tenths of an Å, as a real surface's vibrations would bring. The surface is undamaged, where one under a plasma is soon disordered. The electrons stay in their ground state, so an ion's neutralisation energy and any heating of the electrons are left out. Along the part of its path that lies no more than 1 Å outside the slab, Lindhard and Scharff's formula puts the projectile's loss to them at 3.3 eV (7% of its energy), which is only a rough guide for so slow an atom. The usual cells' sizes and frictions were tested with the learned potential NEP89 and a ZBL repulsion, on 780 impacts of Ar at 25 to 75 eV on 13 surfaces, against cells of about 800 to 1,500 atoms, which for the amorphous ones were wider but no deeper. The projectile's fate was the same in 97%, and the energy that it kept differed by a mean 0.4% of the impact's. Where either cell lost an atom off its top, both lost as many in about 70%. The counts of broken bonds differed by 28% of their mean. This sort of impact hasn't been checked against measurements.", "depths": "Depths count down from the host's top, which is the highest atom of its own elements in the slab at rest, outside any loose molecule, and are negative above that. Bonds are judged by distance.", "first_atoms_near_the_line_of_flight_in_r²SCAN": [{"atom": "Ge", "depth_Å": 1.21, "off_the_line_by_Å": 1.85, "bonded_to": "3 Ge and 1 Si", "its_shortest_bond_Å": 2.39, "Bader_charge_e": -0.11}, {"atom": "Ge", "depth_Å": 2.55, "off_the_line_by_Å": 0.23, "bonded_to": "3 Ge and 1 Si", "its_shortest_bond_Å": 2.43, "Bader_charge_e": -0.06}, {"atom": "Ge", "depth_Å": 3.93, "off_the_line_by_Å": 1.9, "bonded_to": "3 Ge and 1 Si", "its_shortest_bond_Å": 2.41, "Bader_charge_e": -0.08}, {"atom": "Si", "depth_Å": 6.81, "off_the_line_by_Å": 1.77, "bonded_to": "3 Ge and 1 Si", "its_shortest_bond_Å": 2.37, "Bader_charge_e": 0.26}], "outcome_in_r²SCAN": "The Ar is reflected, and keeps 3.36 eV (6.7% of its energy). Nothing else leaves within 262 fs. The impact reaches the slab's back, so the slab wasn't relaxed.", "the_trajectory_in_r²SCAN": {"fs": 262, "steps": 140, "the_projectile's_greatest_depth_Å": 1.4, "its_closest_approaches_Å": {"Cl": 2.63, "Ge": 1.35, "Si": 3.17}, "falls_to_a_lower_electronic_state": ["0.12 eV at 74 fs"], "what_came_clear": [{"what": "Ar", "through": "the top", "clear_after_fs": 202, "kinetic_energy_far_away_eV": 3.36, "degrees_from_the_normal": 10, "turned_by_degrees": 170, "cost_of_the_rest_of_its_way_when_taken_out_eV": 0.02}], "greatest_kinetic_energy_of_one_of_the_slab's_atoms_eV": {"Si": {"in_the_trajectory": 1.33, "from_a_head-on_collision_of_two_free_atoms": 48.48}, "Ge": {"in_the_trajectory": 34.16, "from_a_head-on_collision_of_two_free_atoms": 45.79}, "Cl": {"in_the_trajectory": 0.47, "from_a_head-on_collision_of_two_free_atoms": 49.82}}, "where_the_energy_is_at_the_end_eV": {"the_motion_of_all_that_left": 3.36, "the_motion_of_all_that_stayed": 5.01, "potential_energy": 12.08, "taken_up_by_friction": 29.67, "lost_in_changes_of_electronic_state": 0.16, "lost_by_the_total's_error": -0.28}, "some_steps": {"columns": ["fs", "the projectile's depth, Å", "its kinetic energy, eV", "its nearest atom, Å", "the slab's kinetic energy, eV", "the potential energy, eV"], "rows": [[0.8, -4.56, 50.03, "Cl 3.72", 0.0, -0.03], [5.0, -3.91, 49.98, "Cl 3.29", 0.0, 0.03], [9.2, -3.26, 49.72, "Cl 2.94", 0.0, 0.32], [13.4, -2.61, 49.17, "Cl 2.71", 0.01, 0.88], [17.6, -1.96, 48.82, "Cl 2.63", 0.04, 1.21], [21.9, -1.31, 49.02, "Cl 2.72", 0.1, 0.97], [26.1, -0.66, 48.8, "Ge 2.66", 0.14, 1.16], [30.4, -0.01, 46.29, "Ge 2.27", 0.16, 3.66], [41.2, 1.34, 6.62, "Ge 1.35", 9.57, 34.23], [88.1, -0.32, 4.05, "Cl 3.04", 19.31, 25.84], [156.6, -3.05, 3.33, "Cl 3.22", 3.55, 18.38], [201.6, -4.84, 3.38, "Cl 4.11", 4.64, 14.36], [243.6, null, null, null, 4.33, 13.4]]}}, "the_hardest_collision": {"about": "The step with the greatest force on the projectile, before anything had left. Its potential energy counts from the slab at rest and the projectile far away, and is a single point in each method on r²SCAN's structures. ", "fs": 41.2, "depth_Å": 1.34, "nearest_atom": "Ge", "distance_Å": 1.35, "r²SCAN_force_eV_per_Å": 105.3, "the_projectile's_kinetic_energy_eV": 6.62, "potential_energy_eV": {"r²SCAN": 34.23, "r²SCAN+rVV10": 34.01, "PBEsol": 32.83, "RPBE": 34.8, "HSE06": 34.41}, "the_methods'_spread": "1.97 eV, which is 4% of the impact's energy"}, "starting_structure": {"about": "36 atoms at and beneath the first contact, relaxed in r²SCAN. All places are in Cartesian Å, with x and y from the aim, and z from the host's top. The line of flight crosses x = y = 0 at z = 0.00.", "cell": [[11.067, 11.067, 0.0], [-11.067, 11.067, 0.0], [0.0, 0.0, 25.2]], "r²SCAN_gap_on_these_k-points_eV": 1.31, "atoms": ["Cl -0.24 -2.77 2.00", "Cl -0.21 2.94 2.00", "Cl -3.01 0.09 1.93", "Cl 2.60 0.17 1.90", "Si -3.48 0.58 0.00", "Ge 4.80 -2.13 -0.01", "Si 3.08 -0.36 -0.02", "Si 2.06 -5.01 -0.02", "Ge 0.31 -3.27 -0.04", "Ge -0.71 3.43 -0.06", "Ge -5.21 2.33 -0.06", "Si -2.48 5.16 -0.07", "Ge 1.26 -1.36 -1.21", "Ge 3.87 -4.04 -1.21", "Ge -1.67 1.51 -1.22", "Ge -4.37 -1.23 -1.28", "Si 4.01 1.39 -1.30", "Si 1.14 4.31 -1.30", "Si -1.53 -4.16 -1.32", "Si 2.58 2.85 -2.51", "Ge -0.23 0.04 -2.55", "Si -2.93 -2.69 -2.58", "Si 5.32 0.09 -2.77", "Si -0.19 -5.46 -2.77", "Ge 2.58 -2.68 -2.78", "Ge -2.97 2.87 -2.78", "Ge 1.20 1.47 -3.93", "Si -1.59 -1.33 -4.02", "Si 3.98 -1.29 -4.08", "Si -1.56 4.25 -4.08", "Ge -4.37 1.44 -4.16", "Ge 1.15 -4.07 -4.16", "Ge -0.21 2.83 -5.41", "Ge 2.58 0.08 -5.43", "Si -2.91 0.06 -5.45", "Si -0.23 -2.65 -5.48"]}, "run_times": ["r²SCAN relaxation in VASP (160 atoms): 1,441 s on 32 vCPUs (AMD EPYC).", "single points of a free atom or molecule in VASP, in several spin states (r²SCAN) (1 atoms): 32 s on 16 vCPUs (AMD EPYC).", "a leg of a r²SCAN trajectory in VASP, 5 runs (161 atoms): 2,011 to 8,141 s each on 32 vCPUs (AMD EPYC, Intel Xeon).", "single points in VASP (r²SCAN, r²SCAN+rVV10, PBEsol, RPBE), 2 runs (160 to 161 atoms): 435 to 821 s each on 32 vCPUs (AMD EPYC, Intel Xeon).", "single points of a free atom or molecule in VASP, in several spin states (r²SCAN, r²SCAN+rVV10, PBEsol, RPBE) (1 atoms): 54 s on 16 vCPUs (AMD EPYC).", "r²SCAN single point in VASP, with Bader's charges by critic2 (160 atoms): 455 s on 32 vCPUs (AMD EPYC).", "single points in VASP (r²SCAN, HSE06), 2 runs (160 to 161 atoms): 3,422 to 4,554 s each on 32 vCPUs (AMD EPYC).", "single points of a free atom or molecule in VASP, in several spin states (r²SCAN, HSE06) (1 atoms): 52 s on 16 vCPUs (AMD EPYC)."]}